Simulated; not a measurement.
{"series": "Wet etching by HF₂⁻ with NH₄⁺, with 3 further water molecules: MH–H with two M′H₃ groups", "what_changes": "the elements M and M′", "about": "These values are gathered from the members' own records, and the series may have further members that aren't given here. A pair of members is compared in the methods that have both. The methods disagree on it if two put it in opposite orders, each by more than any stated margin, and it's otherwise too close to tell if one is within that margin. Signs are counted likewise. A percentage is null where the mean size is within the margin. Agreement between methods doesn't show that they're right.", "quantities": [{"quantity": "the free-energy barrier at 25 °C, in kJ/mol, as the largest rise from the separate reactants, their complex or an intermediate", "methods_and_checks": ["Each cluster is a free molecule, whose name gives the bond that breaks after a dash, or as atoms 1 and 2 of its SMILES, and one step's rate isn't a film's etch rate. The functionals' values are def2-TZVPD single points by PySCF 2.15.1, in SMD water unless another continuum is named, on B3LYP-D4's structures, which a learned potential proposed, and with B3LYP-D4's vibrations. Any CCSD(T) is Psi4 1.11's DLPNO, with MP2's correction to the basis limit and ωB97M-V's solvation. The separate reactants are the cluster alone, and the etchant with its waters, each at 1 mol/L but for water, which is pure. Every method's barrier is along the path whose top is the lowest found by ωB97M-V, though it may start from a minimum beside that path, and every method's highest free energy is on that same path, which needn't be the lowest by the other methods. These calculations missed their check against measurements. ωB97M-V's barriers are 13 kJ/mol (17%) off on average for molecules in water, and order 49 of 53 clearly different pairs rightly, but its differences are about as far off as the measured ones are large. Against films' etch rates it's 27 kJ/mol (30%) off for Si, Ge and their compounds, and 44 (54%) too low for metals' oxides. It orders only 24 of 35 clear pairs of films rightly, and wrongly makes nitride faster than silica in dilute HF, and Ge slower than Si in H₂O₂.", "The etchant's parts start together, and the cost of bringing them together from a dilute bath is left out."], "members": [{"member": "SiH(SiH₃)₂–H", "note": "Associative. Its zero leaves out the coming together of HF₂⁻ and NH₄⁺ from a dilute bath, whose free energy is +11 kJ/mol by ωB97M-V at 1 mol/L, from three waters round each.", "ωB97M-V": 83.3, "PBE0-D3(BJ)": 83.1, "r²SCAN-D4": 75.0, "LC-ωPBE-D3(BJ)": 87.7, "CCSD(T)": 94.5, "ωB97M-V in C-PCM": 88.9}, {"member": "SiH(GeH₃)₂–H", "note": "Associative. Its zero leaves out the coming together of HF₂⁻ and NH₄⁺ from a dilute bath, whose free energy is +11 kJ/mol by ωB97M-V at 1 mol/L, from three waters round each.", "ωB97M-V": 83.4, "PBE0-D3(BJ)": 81.0, "r²SCAN-D4": 73.2, "LC-ωPBE-D3(BJ)": 85.5, "ωB97M-V in C-PCM": 90.6}, {"member": "GeH(SiH₃)₂–H", "note": "Direct. Its zero leaves out the coming together of HF₂⁻ and NH₄⁺ from a dilute bath, whose free energy is +11 kJ/mol by ωB97M-V at 1 mol/L, from three waters round each.", "ωB97M-V": 132.9, "PBE0-D3(BJ)": 132.1, "r²SCAN-D4": 119.6, "LC-ωPBE-D3(BJ)": 138.7, "ωB97M-V in C-PCM": 139.8}, {"member": "GeH(GeH₃)₂–H", "note": "Direct. Its zero leaves out the coming together of HF₂⁻ and NH₄⁺ from a dilute bath, whose free energy is +11 kJ/mol by ωB97M-V at 1 mol/L, from three waters round each.", "ωB97M-V": 131.5, "PBE0-D3(BJ)": 130.8, "r²SCAN-D4": 120.2, "LC-ωPBE-D3(BJ)": 134.2, "ωB97M-V in C-PCM": 146.0}], "agreement": {"margin": 4.0, "all methods": {"on_each_member's_sign": {"agree": 4, "disagree": 0}, "on_each_pair's_order": {"agree": 4, "disagree": 1, "too_close_to_tell": 1}}, "PBE0-D3(BJ) against ωB97M-V": {"on_each_member's_sign": {"agree": 4, "disagree": 0}, "on_each_pair's_order": {"agree": 4, "disagree": 0, "too_close_to_tell": 2}, "mean_difference": -1.03, "mean_absolute_difference_as_percent_of_the_mean_size": 1.0, "mean_absolute_difference_in_changes_between_members_as_percent_of_their_mean_size": 3.4}, "r²SCAN-D4 against ωB97M-V": {"on_each_member's_sign": {"agree": 4, "disagree": 0}, "on_each_pair's_order": {"agree": 4, "disagree": 0, "too_close_to_tell": 2}, "mean_difference": -10.8, "mean_absolute_difference_as_percent_of_the_mean_size": 10.0, "mean_absolute_difference_in_changes_between_members_as_percent_of_their_mean_size": 8.2}, "LC-ωPBE-D3(BJ) against ωB97M-V": {"on_each_member's_sign": {"agree": 4, "disagree": 0}, "on_each_pair's_order": {"agree": 4, "disagree": 0, "too_close_to_tell": 2}, "mean_difference": 3.75, "mean_absolute_difference_as_percent_of_the_mean_size": 3.5, "mean_absolute_difference_in_changes_between_members_as_percent_of_their_mean_size": 6.5}, "ωB97M-V in C-PCM against ωB97M-V": {"on_each_member's_sign": {"agree": 4, "disagree": 0}, "on_each_pair's_order": {"agree": 4, "disagree": 0, "too_close_to_tell": 2}, "mean_difference": 8.55, "mean_absolute_difference_as_percent_of_the_mean_size": 7.9, "mean_absolute_difference_in_changes_between_members_as_percent_of_their_mean_size": 13.7}}}, {"quantity": "the path's highest free energy above the separate reactants at 25 °C, in kJ/mol", "methods_and_checks": ["Each cluster is a free molecule, whose name gives the bond that breaks after a dash, or as atoms 1 and 2 of its SMILES, and one step's rate isn't a film's etch rate. The functionals' values are def2-TZVPD single points by PySCF 2.15.1, in SMD water unless another continuum is named, on B3LYP-D4's structures, which a learned potential proposed, and with B3LYP-D4's vibrations. Any CCSD(T) is Psi4 1.11's DLPNO, with MP2's correction to the basis limit and ωB97M-V's solvation. The separate reactants are the cluster alone, and the etchant with its waters, each at 1 mol/L but for water, which is pure. Every method's barrier is along the path whose top is the lowest found by ωB97M-V, though it may start from a minimum beside that path, and every method's highest free energy is on that same path, which needn't be the lowest by the other methods. These calculations missed their check against measurements. ωB97M-V's barriers are 13 kJ/mol (17%) off on average for molecules in water, and order 49 of 53 clearly different pairs rightly, but its differences are about as far off as the measured ones are large. Against films' etch rates it's 27 kJ/mol (30%) off for Si, Ge and their compounds, and 44 (54%) too low for metals' oxides. It orders only 24 of 35 clear pairs of films rightly, and wrongly makes nitride faster than silica in dilute HF, and Ge slower than Si in H₂O₂.", "The etchant's parts start together, and the cost of bringing them together from a dilute bath is left out."], "members": [{"member": "SiH(SiH₃)₂–H", "ωB97M-V": 83.3, "PBE0-D3(BJ)": 83.1, "r²SCAN-D4": 75.0, "LC-ωPBE-D3(BJ)": 87.7, "CCSD(T)": 94.5, "ωB97M-V in C-PCM": 88.9}, {"member": "SiH(GeH₃)₂–H", "ωB97M-V": 83.4, "PBE0-D3(BJ)": 81.0, "r²SCAN-D4": 73.2, "LC-ωPBE-D3(BJ)": 85.5, "ωB97M-V in C-PCM": 90.6}, {"member": "GeH(SiH₃)₂–H", "ωB97M-V": 132.9, "PBE0-D3(BJ)": 132.1, "r²SCAN-D4": 119.6, "LC-ωPBE-D3(BJ)": 138.7, "ωB97M-V in C-PCM": 139.8}, {"member": "GeH(GeH₃)₂–H", "ωB97M-V": 131.5, "PBE0-D3(BJ)": 130.8, "r²SCAN-D4": 120.2, "LC-ωPBE-D3(BJ)": 134.2, "ωB97M-V in C-PCM": 146.0}], "agreement": {"margin": 4.0, "all methods": {"on_each_member's_sign": {"agree": 4, "disagree": 0}, "on_each_pair's_order": {"agree": 4, "disagree": 1, "too_close_to_tell": 1}}, "PBE0-D3(BJ) against ωB97M-V": {"on_each_member's_sign": {"agree": 4, "disagree": 0}, "on_each_pair's_order": {"agree": 4, "disagree": 0, "too_close_to_tell": 2}, "mean_difference": -1.03, "mean_absolute_difference_as_percent_of_the_mean_size": 1.0, "mean_absolute_difference_in_changes_between_members_as_percent_of_their_mean_size": 3.4}, "r²SCAN-D4 against ωB97M-V": {"on_each_member's_sign": {"agree": 4, "disagree": 0}, "on_each_pair's_order": {"agree": 4, "disagree": 0, "too_close_to_tell": 2}, "mean_difference": -10.8, "mean_absolute_difference_as_percent_of_the_mean_size": 10.0, "mean_absolute_difference_in_changes_between_members_as_percent_of_their_mean_size": 8.2}, "LC-ωPBE-D3(BJ) against ωB97M-V": {"on_each_member's_sign": {"agree": 4, "disagree": 0}, "on_each_pair's_order": {"agree": 4, "disagree": 0, "too_close_to_tell": 2}, "mean_difference": 3.75, "mean_absolute_difference_as_percent_of_the_mean_size": 3.5, "mean_absolute_difference_in_changes_between_members_as_percent_of_their_mean_size": 6.5}, "ωB97M-V in C-PCM against ωB97M-V": {"on_each_member's_sign": {"agree": 4, "disagree": 0}, "on_each_pair's_order": {"agree": 4, "disagree": 0, "too_close_to_tell": 2}, "mean_difference": 8.55, "mean_absolute_difference_as_percent_of_the_mean_size": 7.9, "mean_absolute_difference_in_changes_between_members_as_percent_of_their_mean_size": 13.7}}}]}